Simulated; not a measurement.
{"series": "Selective deposition: Hf(OtBu)₄ [tetrakis(tert-butoxo)hafnium] on a layer of BuSH [butanethiol] on each surface", "what_changes": "the surface", "about": "These values are gathered from the members' own records, and the series may have further members that aren't given here. A pair of members is compared in the methods that have both. The methods disagree on it if two put it in opposite orders, each by more than any stated margin, and it's otherwise too close to tell if one is within that margin. Signs are counted likewise. A percentage is null where the mean size is within the margin. Agreement between methods doesn't show that they're right.", "quantities": [{"quantity": "the whole precursor's adsorption energy on the full layer, in eV", "methods_and_checks": ["Plane-wave PAW DFT on slabs in the DFT code. Learned potentials proposed the structures, r²SCAN+rVV10 converged them, and any other method is a single point on those. Energies have no zero-point terms. Each member has the fastest of its searched reactions, by transition-state theory at 250 °C and 10 Pa, so the sort can change along the series. A product can fall back until its by-product leaves, or until a further step uses it up, which is assumed to take a second. An H atom that splits off an arriving molecule on a metal is assumed not to return. The layer is one packing in a small periodic cell, on an ideal slab, and a missing molecule repeats in every cell. A real layer has a range of gaps, and boundaries and dirt, and can spread aside to make room. A co-reactant can also change it, as by hydrolysing a silane's remaining ligands. So these numbers don't say whether a real film grows. No barrier in a layer has been checked against a measurement. Forty cases on layers were searched again, from another seed and with twice the effort. In r²SCAN+rVV10, 76 bound states moved by 0.06 eV on average (5% of the binding), and three were lower by 0.2 to 0.9 eV. 126 reactions' tops moved by 0.15 eV (13% of their mean distance from the gas's level): 12 were lower by 0.2 to 1.3 eV, and 14 higher by 0.2 to 1.0. So the fastest rate at 250 °C moved over a hundredfold on 17 of 75 faces. Both searches share their potentials and their rules for sites, and can miss the same path. These are calculated steps on ideal slabs, and no forecast of whether or where a film grows, even where the methods agree. A rule that we built on such steps called 22 of 50 published cases of selective deposition rightly (44%), where always saying “no selectivity” gets 25."], "members": [{"member": "amorphous HfO₂ with 6.7 OH per nm²", "r²SCAN+rVV10": -1.06, "rev-vdW-DF2": -0.95, "optB88-vdW": -1.52, "HSE06-D3(BJ)": -1.11, "ωB97M-V": -1.26}, {"member": "bare Ru(0001)", "r²SCAN+rVV10": -0.78, "rev-vdW-DF2": -0.65, "optB88-vdW": -1.08}]}, {"quantity": "the energy of the fastest reaction's top on the full layer, from the reactants, in eV"}, {"quantity": "the whole precursor's adsorption energy on the layer with one molecule missing, in eV", "methods_and_checks": ["Plane-wave PAW DFT on slabs in the DFT code. Learned potentials proposed the structures, r²SCAN+rVV10 converged them, and any other method is a single point on those. Energies have no zero-point terms. Each member has the fastest of its searched reactions, by transition-state theory at 250 °C and 10 Pa, so the sort can change along the series. A product can fall back until its by-product leaves, or until a further step uses it up, which is assumed to take a second. An H atom that splits off an arriving molecule on a metal is assumed not to return. The layer is one packing in a small periodic cell, on an ideal slab, and a missing molecule repeats in every cell. A real layer has a range of gaps, and boundaries and dirt, and can spread aside to make room. A co-reactant can also change it, as by hydrolysing a silane's remaining ligands. So these numbers don't say whether a real film grows. No barrier in a layer has been checked against a measurement. Forty cases on layers were searched again, from another seed and with twice the effort. In r²SCAN+rVV10, 76 bound states moved by 0.06 eV on average (5% of the binding), and three were lower by 0.2 to 0.9 eV. 126 reactions' tops moved by 0.15 eV (13% of their mean distance from the gas's level): 12 were lower by 0.2 to 1.3 eV, and 14 higher by 0.2 to 1.0. So the fastest rate at 250 °C moved over a hundredfold on 17 of 75 faces. Both searches share their potentials and their rules for sites, and can miss the same path. These are calculated steps on ideal slabs, and no forecast of whether or where a film grows, even where the methods agree. A rule that we built on such steps called 22 of 50 published cases of selective deposition rightly (44%), where always saying “no selectivity” gets 25."], "members": [{"member": "amorphous HfO₂ with 6.7 OH per nm²", "r²SCAN+rVV10": -1.02, "rev-vdW-DF2": -0.85, "optB88-vdW": -1.43, "HSE06-D3(BJ)": -1.08, "ωB97M-V": -1.24}, {"member": "bare Ru(0001)", "r²SCAN+rVV10": -0.83, "rev-vdW-DF2": -0.72, "optB88-vdW": -1.14}]}, {"quantity": "the energy of the fastest reaction's top on the layer with one molecule missing, from the reactants, in eV"}]}